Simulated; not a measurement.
{"formula": "Li3RuH7", "space_group": "P4_2/mnm", "property": "effective masses", "method": {"name": "r²SCAN without spin–orbit coupling or phonons, as the bare bands' conductivity masses, averaged over each edge's carriers at 300 K", "program": "The DFT code and BoltzTraP2 26.3.1"}, "notes": ["A carrier's mass is the harmonic mean over directions.", "The distance to the next band is the least at one k-point, among the states within 0.1 eV of the edge.", "A density-of-states mass gives the effective density of states at 300 K, and can lie under the conductivity mass where a band isn't parabolic.", "Coordinates of k are in the reciprocal axes of the conventional cell.", "The remaining notes are on the crystal's structure and ground state.", "The gap in r²SCAN is typically 20 to 30% too narrow, by our tests."], "caution": "Some of these results are doubtful; see the notes after them.", "values": {"electron_mass_mₑ": 0.69, "electron_masses_by_direction_mₑ": {"in the ab plane": 0.55, "along c": 1.4}, "electron_density_of_states_mass_mₑ": 1.1, "effective_density_of_conduction_states_at_300_K_per_cm3": 3.1e+19, "conduction_bottom_at": "near k = (0, 0, 0.27)", "distance_to_the_next_conduction_band_eV": 0.48, "hole_mass_mₑ": 15, "hole_masses_by_direction_mₑ": {"in the ab plane": 12, "along c": 26}, "hole_density_of_states_mass_mₑ": 13, "effective_density_of_valence_states_at_300_K_per_cm3": 1.1e+21, "valence_top_at": "Γ", "distance_to_the_next_valence_band_eV": 0.0}, "structure": {"cell": {"a": 8.432, "c": 4.884}, "sites": [["Li", "4f", 0.1124, 0.1124, 0], ["Li", "8i", 0.1952, 0.4615, 0], ["Ru", "4g", 0.2058, 0.7942, 0], ["H", "4g", 0.344, 0.656, 0], ["H", "8i", 0.059, 0.6556, 0], ["H", "8j", 0.2512, 0.2512, 0.1847], ["H", "8j", 0.4032, 0.4032, 0.2918]], "relaxed_in": "r²SCAN", "starting_structure": "a guess, made by putting other elements into another crystal's structure, and relaxing or resizing it with learned potentials"}, "ground_state": {"method": "r²SCAN", "program": "dft", "energy_above_hull_meV_per_atom": 0, "magnetic_order": "none"}, "notes_on_the_results": {"on_the_method": {"known_error": "We have no test on bands as narrow as its holes', whose masses depend strongly on the functional, and whose real carriers often hop as small polarons."}}, "run_times": {"this_property": ["r²SCAN single point with band energies, 5 runs (44 atoms, 24 k-points): from 5 s (bands at 27 k-points) to 17 s (bands at 320 k-points) on 16 vCPUs (AMD EPYC), summing to 49 s.", "r²SCAN single point with band energies, 2 runs (44 atoms, 24 k-points): 10 s (bands at 1 k-point) and 15 s (bands at 8 k-points) on 4 vCPUs (Intel Xeon).", "BoltzTraP2, band interpolation and Boltzmann transport (44 atoms, 10 bands, 357 irreducible k-points): 8 s on 4 vCPUs (Intel Xeon).", "Together these used 15 vCPU-minutes."]}}